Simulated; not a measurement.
{"formula": "Cs2KScSb2", "space_group": "Ibam", "property": "orbital make-up of the electronic states", "method": {"name": "r²SCAN+rVV10, with Löwdin's projections of the states", "program": "our DFT code", "known_error": "In our tests on 61 crystals, our DFT code and VASP agreed within 0.05 eV on a centre and 1 point on a share nine times in ten, but another choice of orbitals often changes a share by 10 to 60% of itself, and typically moves a centre by 0.1 eV, or by 0.3 for an early metal's d and 0.7 for a metal's p."}, "notes": ["Our DFT code projects the states on free atoms' orbitals, made orthogonal by Löwdin's method, and our own script averages over energy, so counts and shares are approximate.", "A shell's centre is the mean energy of the middle 80% of its filled states, over all its element's atoms, and its marks are the means around their 10% and 90% points. Its count includes its share of the bonds, so a formally empty shell has one too.", "Energies are from the valence-band top, and states are counted down to −17 eV. A shell may have gaps between its marks, so its centre is a mean and needn't be a level. Weight in a distant band can pull a mark far out, and the centre too.", "The shares of the highest filled and the lowest empty state are means over any states that are degenerate with them. Those within 0.3 eV can differ, since a flatter band nearby can outweigh that state.", "The rest of the states lies in shells that aren't named, such as most elements' outer s, or in no orbital, as between the atoms. At the lowest empty state it is so large that the named shells are a poor description. Most metals' empty p shells aren't projected on, so their neighbours' counts and shares take in part of that weight.", "The empty d shell of Cs isn't projected on, so the other atoms' shares take in part of that weight.", "The d shell of Sc is wide enough to take in part of the neighbours' states, so its weight in the filled states can be too high.", "These states are calculated without spin–orbit coupling, which would split Cs 5p and Sb 5p.", "The remaining notes are on the crystal's structure and ground state.", "The gap in r²SCAN+rVV10 is typically 20 to 30% too narrow, by our tests."], "structure": {"cell": {"a": 7.991, "b": 17.028, "c": 7.439}, "sites": [["Cs", "8j", 0.232, 0.1788, 0], ["K", "4a", 0, 0, 0.25], ["Sc", "4b", 0.5, 0, 0.25], ["Sb", "8j", 0.1934, 0.4064, 0]], "relaxed_in": "r²SCAN+rVV10", "starting_structure": "a guess, made by putting other elements into another crystal's structure, and relaxing or resizing it with learned potentials"}, "values": {"filled_shells": {"Cs 5p": {"electrons_per_atom": 6.0, "centre_eV": -9.64, "lower_mark_eV": -9.9, "upper_mark_eV": -9.4}, "K 3p": {"electrons_per_atom": 6.0, "centre_eV": -14.65, "lower_mark_eV": -14.8, "upper_mark_eV": -14.5}, "Sc 3d": {"electrons_per_atom": 1.6, "centre_eV": -1.0, "lower_mark_eV": null, "upper_mark_eV": -0.6}, "Sb 5s": {"electrons_per_atom": 1.7, "centre_eV": -7.88, "lower_mark_eV": -8.5, "upper_mark_eV": -7.6}, "Sb 5p": {"electrons_per_atom": 4.5, "centre_eV": -1.02, "lower_mark_eV": -2.0, "upper_mark_eV": -0.5}}, "shares_within_0.3_eV_of_the_valence_band_top_percent": {"Sb 5p": 89, "Sc 3d": 3, "the rest": 7}, "shares_within_0.3_eV_of_the_conduction_band_bottom_percent": {"Sc 3d": 78, "Sb 5p": 3, "Sb 5s": 1, "the rest": 19}, "shares_of_the_highest_filled_state_percent": {"Sb 5p": 94, "the rest": 6}, "shares_of_the_lowest_empty_state_percent": {"Sc 3d": 60, "the rest": 40}}, "ground_state": {"method": "r²SCAN+rVV10", "program": "our DFT code", "energy_above_hull_meV_per_atom": 0, "magnetic_order": "none"}, "notes_on_the_results": {"notes": ["Part of Sc 3d lies far down, among the s bands, which pull its lower mark down to −4.6 eV, so that isn't given as a value.", "The highest energy at which Cs 5p holds most of the states is −9.42 eV, and the next band begins 1.00 eV above that. The highest energy at which K 3p holds most of the states is −14.52 eV, and the next band begins 4.55 eV above that."]}, "run_times": {"this_property": ["Our DFT code, r²SCAN+rVV10 single point with density of states (12 atoms, 4×4×4 k-mesh, 8×8×8 k-mesh for the density of states): 46 s on 16 vCPUs (AMD EPYC)."]}}